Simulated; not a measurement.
{"property": "local vibrational modes of a defect", "host": "zinc-blende ZnS", "formula": "ZnS", "defect": "Al on a site of Zn paired with an interstitial H", "symbol": "Al_Zn–H_i", "charge": "0", "space_group_of_the_host": "F-43m", "series": ["Local modes of an interstitial H paired with another defect, in zinc-blende ZnS", "Local modes of Al_Zn–H_i in zinc-blende ZnS, by charge", "Local modes of Al_Zn–H_i(0) across hosts"], "method": "Every value is calculated by DFT, and not measured, in the plane-wave PAW program VASP 6.6.1, and is in the meta-GGA r²SCAN unless it's under another method's name. The cell has 64 sites, on the lattice of r²SCAN in our DFT code, with a shifted 2×2×2 k-mesh, a cutoff of 500 eV and the PAW files Al, H_GW, S_GW and Zn_GW. Each run began with a rough one in PBEsol. The form and spin that it starts from were the lowest at this charge in HSE06, in a search of many sites, shapes and spins in our DFT code, on an earlier build, in which this charge is stable for some Fermi levels. That leaves out states whose carrier spreads into the host's bands. Such a search misses a lower form in about 4% of cases. r²SCAN relaxed that start, and moved each light atom (H#2 and Al#1) by ±0.02 Å along three axes. The other force constants began as the perfect supercell's in r²SCAN, with guessed springs for new bonds. Those that a local mode needs were then calculated, by further moves along it, until at least 95% of it lay along calculated moves. That analysis is by our own code. To compare methods, r²SCAN, the screened hybrid HSE06 and the GGAs PBEsol and RPBE were each set to relax the defect in a cell of 64 sites with one k-point, and to move it there along the highest of those modes, up to three (only the highest of a degenerate set), allowing for a small change in their shape. All keep that one lattice. Each method's own would change its values. A stretch's anharmonic levels solve Schrödinger's equation on r²SCAN's curve along that mode alone. That leaves out its coupling to bends, rotation and the neighbours' own motion, which matters most for H between two atoms or in a strong hydrogen bond. There is no dispersion term, spin–orbit coupling, temperature or zero-point expansion of the lattice.", "lab_check": "For modes of H, r²SCAN passed a check against 43 measured lines, mostly stretches, in Si, Ge, III–V and II–VI compounds and oxides. Taking the anharmonic fundamental where one is given, it was 3.3% off on average and 12% at worst, and its changes between defects in one host were 15% off, with the right sign in all 61 that were over 3%. Ten of those stretches have only a harmonic value, which was 5% too high on average. With the same anharmonic shifts, HSE06 was about 4% off (mostly too high), PBEsol 6% (mostly too low) and RPBE 3%. For modes of heavier atoms, r²SCAN passed a check against 45 measured lines in semiconductors, with none in an oxide. It found no mode for one. Its harmonic values of the rest were 2.0% off on average and 9% at worst, and its changes between defects in one host were 8% off, with the right sign in 269 of the 270 that were over 3%. HSE06 was about 2% off, and PBEsol and RPBE 3 to 4% too low. Over both H and heavier atoms, 45 isotope shifts were 4.6% off. Most of the measured lines were read in abstracts, reviews and tables, and no mode in a gap of the host's bands was among them.", "known_error": "No larger cell was tried in this host. In silicon, a cell of this size with this k-mesh mostly gave wavenumbers up to 3% lower than one of 216 sites, and another structure for H beside Pt or Ag. Harder PAW files at 950 eV changed 115 defects' modes by 0.5% on average and 7% at most. Moving every atom changed three defects' by at most 0.2%. A mode near a band's edge can count as local in one cell and not in another, and one can be missed if it's weakly localised, above all in a gap, or if it lies mostly on a displaced neighbour. Under 1,000 cm⁻¹ HSE06's values, which come from its forces, are now and then rough. ", "definitions": "A local mode here lies outside the perfect crystal's phonon bands (over 1% above their top, or in a gap and 2.5% clear of them), and has at least 30% of its kinetic energy on the light atoms and their neighbours. The defect's other atoms may have modes of their own, which are given apart, and only where they were calculated and lie over 2% above the bands. The point group is that of the atoms within about 3 Å of the defect, to 0.05 Å. Modes that it makes degenerate are given as one, at their mean, since the cell's shape and its k-points can split them, and can lower the point group too. Wavenumbers are harmonic unless they're called anharmonic, and are for each element's commonest isotope. Whether a mode shows in infrared absorption or Raman scattering isn't calculated. A light atom's force constants and own wavenumbers are with every other atom held, along its three principal axes, and aren't lines of a spectrum. Its quartiles are those of the wavenumbers among which its kinetic energy along that axis is shared once all atoms move. Inside the host's bands these are rough, since they rest mostly on the perfect crystal's force constants, and are no sharp lines. A small v is a vacancy.", "notes": ["In the run with a net spin of 2 μB the energy stopped changing before the density was self-consistent, so that energy is rough."], "structure_in_r²SCAN": {"shape": "One Al lies 0.51 Å from a 4-fold site of Zn, with 1 H at 1.64 Å and 4 S at 2.31 to 2.58 Å. One H lies between the sites, with 1 Al at 1.64 Å, 3 Zn at 2.32 to 2.33 Å and 3 S at 2.72 Å. Those two atoms are 1.64 Å apart.", "point_group": "C3v", "atoms_Å": {"Al#1": "0.000 0.000 0.000", "H#2": "0.948 0.947 -0.947", "S#3": "1.055 1.056 1.767", "S#4": "1.055 -1.767 -1.056", "S#5": "-1.767 1.056 -1.056", "S#6": "-1.488 -1.486 1.486", "Zn#7": "-0.300 -2.928 2.928", "Zn#8": "-2.929 -0.299 2.928", "Zn#9": "-2.929 -2.928 0.299"}, "largest_force_left_eV/Å": 0.006}, "electrons_in_r²SCAN": {"net_spin_μB": 0, "least_gap_within_one_spin_at_the_k_point_eV": 3.45, "energies_of_other_net_spins_above_it_unrelaxed_with_64_sites_and_one_k_point_eV": {"2 μB": 3.55}}, "top_of_the_host's_phonon_bands_in_r²SCAN": "352 cm⁻¹, from the force constants of a perfect cell of 216 sites. Those lack the long-range field of the longest longitudinal optical waves, which may lie higher, or in a gap. Without that field a gap among the optical bands can also close, and a mode in it then isn't listed.", "local_modes": [{"r²SCAN_wavenumber_cm⁻¹": 1663, "degeneracy": 1, "lies": "373% above the host's phonon bands", "motion": "It mainly stretches Al#1–H#2.", "shares_of_its_kinetic_energy": {"H#2": 0.98, "Al#1": 0.02}, "moves_for_a_longest_of_1": {"H#2": "0.58 0.58 -0.58"}, "changes_of_bonds_with_those_moves": {"Al#1–H#2": 1.03}, "direction_of_H#2's_move": "0° from a ⟨111⟩ direction", "isotopes_in_r²SCAN": [{"change": "D in place of H at H#2", "wavenumber_cm⁻¹": 1191, "shift_cm⁻¹": -472.1, "ratio_of_H's_to_D's": 1.396}], "anharmonic_in_r²SCAN": {"fundamental_cm⁻¹": 1618, "change_from_the_harmonic_%": -2.7, "first_overtone_cm⁻¹": 3194, "fundamental_with_D_cm⁻¹": 1168, "ratio_of_H's_to_D's": 1.386, "change_in_Al#1–H#2_in_Å_and_energy_in_eV": ["-0.367 1.170", "-0.184 0.218", "0.000 0.000", "0.184 0.133", "0.367 0.432", "0.551 0.812"], "notes": ["Of the terms that are left out, the neighbours' giving way to its mean pull would by itself lower it by roughly 3%."]}, "by_method_with_64_sites_and_one_k_point_cm⁻¹": {"r²SCAN": 1670, "HSE06": 1659, "PBEsol": 1580, "RPBE": 1626}, "methods'_range_as_%_of_their_mean": 5.5}, {"r²SCAN_wavenumber_cm⁻¹": 906, "degeneracy": 2, "split_in_this_cell_into_cm⁻¹": [906, 905], "lies": "158% above the host's phonon bands", "motion": "H#2 moves across its bond to Al#1: a bend, or wag.", "shares_of_its_kinetic_energy": {"H#2": 0.97}, "isotopes_in_r²SCAN": [{"change": "D in place of H at H#2", "wavenumber_cm⁻¹": 651, "shift_cm⁻¹": -255.0, "ratio_of_H's_to_D's": 1.392}], "by_method_with_64_sites_and_one_k_point_cm⁻¹": {"r²SCAN": 911, "HSE06": 922, "PBEsol": 853, "RPBE": 872}, "methods'_range_as_%_of_their_mean": 7.8}, {"r²SCAN_wavenumber_cm⁻¹": 425, "degeneracy": 2, "split_in_this_cell_into_cm⁻¹": [425, 425], "lies": "21% above the host's phonon bands", "shares_of_its_kinetic_energy": {"Al#1": 0.57, "S#3": 0.12, "S#4": 0.12, "S#5": 0.12}, "by_method_with_64_sites_and_one_k_point_cm⁻¹": {"r²SCAN": 423, "HSE06": 429, "PBEsol": 406, "RPBE": 422}, "methods'_range_as_%_of_their_mean": 5.4}, {"r²SCAN_wavenumber_cm⁻¹": 241, "degeneracy": 1, "lies": "in the gap between the host's phonon bands, from 219 to 274 cm⁻¹", "shares_of_its_kinetic_energy": {"S#6": 0.28, "Al#1": 0.14, "Zn#8": 0.07, "Zn#7": 0.07, "Zn#9": 0.07, "S#4": 0.05, "S#5": 0.05, "S#3": 0.05}, "moves_for_a_longest_of_1": {"Al#1": "-0.44 -0.45 0.44", "H#2": "-0.37 -0.38 0.36", "S#3": "-0.29 -0.29 0.10", "S#4": "-0.30 -0.12 0.30", "S#5": "-0.11 -0.30 0.29", "S#6": "-0.58 -0.57 0.58", "Zn#7": "-0.10 0.23 -0.23", "Zn#8": "0.23 -0.10 -0.23", "Zn#9": "0.23 0.23 0.10"}, "changes_of_bonds_with_those_moves": {"Al#1–H#2": 0.13, "Al#1–S#3": -0.12, "Al#1–S#4": -0.12, "Al#1–S#5": -0.12, "Al#1–S#6": 0.23}, "isotopes_in_r²SCAN": [{"change": "³⁴S in place of ³²S at S#6", "wavenumber_cm⁻¹": 239, "shift_cm⁻¹": -1.8}]}, {"r²SCAN_wavenumber_cm⁻¹": 229, "degeneracy": 1, "lies": "in the gap between the host's phonon bands, from 219 to 274 cm⁻¹", "shares_of_its_kinetic_energy": {"Al#1": 0.36, "S#6": 0.23, "S#5": 0.04, "S#3": 0.03, "S#4": 0.03}, "moves_for_a_longest_of_1": {"Al#1": "0.59 0.55 -0.58", "H#2": "0.52 0.47 -0.50", "S#3": "-0.16 -0.16 -0.16", "S#4": "-0.15 0.13 0.15", "S#5": "0.17 -0.17 0.17", "S#6": "-0.42 -0.43 0.42", "Zn#7": "0.07 0.05 -0.04", "Zn#8": "0.03 0.06 -0.04", "Zn#9": "0.03 0.05 -0.06"}, "changes_of_bonds_with_those_moves": {"Al#1–H#2": -0.14, "Al#1–S#3": -0.35, "Al#1–S#4": -0.35, "Al#1–S#5": -0.35, "Al#1–S#6": 1.73}, "direction_of_Al#1's_move": "2° from a ⟨111⟩ direction", "isotopes_in_r²SCAN": [{"change": "³⁴S in place of ³²S at S#6", "wavenumber_cm⁻¹": 227, "shift_cm⁻¹": -1.9}]}], "light_atoms_in_r²SCAN": [{"atom": "H#2", "neighbours_Å": {"Al#1": 1.64}, "principal_axes": [{"axis": "-0.58 -0.58 0.58", "force_constant_eV/Å²": 10.0, "own_wavenumber_cm⁻¹": 1643, "quartiles_cm⁻¹": [1660, 1660, 1660]}, {"axis": "0.20 0.59 0.78", "force_constant_eV/Å²": 2.96, "own_wavenumber_cm⁻¹": 894, "quartiles_cm⁻¹": [910, 910, 910]}, {"axis": "-0.79 0.57 -0.23", "force_constant_eV/Å²": 2.95, "own_wavenumber_cm⁻¹": 892, "quartiles_cm⁻¹": [900, 900, 900]}], "harmonic_zero_point_energy_saved_by_D_meV": 61}, {"atom": "Al#1", "neighbours_Å": {"H#2": 1.64, "S#3": 2.313, "S#4": 2.313, "S#5": 2.313, "S#6": 2.575}, "principal_axes": [{"axis": "0.13 0.63 0.76", "force_constant_eV/Å²": 12.1, "own_wavenumber_cm⁻¹": 349, "quartiles_cm⁻¹": [210, 430, 430]}, {"axis": "0.81 -0.51 0.28", "force_constant_eV/Å²": 12.1, "own_wavenumber_cm⁻¹": 349, "quartiles_cm⁻¹": [210, 430, 430]}, {"axis": "0.57 0.58 -0.58", "force_constant_eV/Å²": 11.2, "own_wavenumber_cm⁻¹": 337, "quartiles_cm⁻¹": [210, 230, 240]}]}], "bonds_by_method_with_64_sites_and_one_k_point_Å": {"Al#1–H#2": {"r²SCAN": 1.637, "HSE06": 1.639, "PBEsol": 1.663, "RPBE": 1.646}}, "host_crystal": {"primitive_cell_Å": ["2.6951 -2.6951 0.0000", "-2.6951 0.0000 -2.6951", "2.6951 2.6951 0.0000"], "supercell_matrices": {"64 sites": [[-2, 0, 2], [-2, 0, -2], [-2, -4, -2]]}}, "run_times": ["r²SCAN relaxation, force constants and local modes, in VASP, in the small cell, on a 2×2×2 k-mesh (65 atoms): 13,268 s on 32 vCPUs (AMD EPYC).", "r²SCAN relaxation and displacements, in VASP, in the small cell (65 atoms): 836 s on 16 vCPUs (AMD EPYC).", "HSE06 relaxation and displacements, in VASP, in the small cell (65 atoms): 1,969 s on 32 vCPUs (Intel Xeon).", "PBEsol relaxation and displacements, in VASP, in the small cell (65 atoms): 679 s on 16 vCPUs (AMD EPYC).", "RPBE relaxation and displacements, in VASP, in the small cell (65 atoms): 503 s on 16 vCPUs (AMD EPYC).", "r²SCAN single point at another spin, in VASP, in the small cell (65 atoms): 461 s on 16 vCPUs (AMD EPYC)."]}